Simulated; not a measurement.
{"formula": "LaMn6Al6", "space_group": "Imm2", "property": "Bader charges", "method": {"name": "r²SCAN, with Bader's analysis of the density", "program": "our DFT code", "known_error": "In our tests on over 100 crystals, our DFT code's and VASP's mean charges of an element differed by 0.01 e in the median, and by about 0.3 e at most, in perchlorates, where our DFT code's match a calculation with all the electrons."}, "notes": ["Sites are numbered by element in the order of the structure's list, and are given only where an element's atoms differ by 0.05 e or more.", "A Bader charge is not an oxidation state: in a salt it's usually smaller, and in an alloy it also counts how the atoms share the space.", "Our own script averages the atoms' charges, and gives any maximum of the density on a bond between two like atoms of a non-metal or metalloid to those atoms.", "Electrons between the atoms, as in an electride, count as an atom's unless the density has a maximum there.", "The remaining notes are on the crystal's structure and ground state.", "r²SCAN can give a metal moments that are too large, or that the real one lacks, and can choose the wrong order.", "r²SCAN's large moments on Mn made several metals' volumes over 5% too large in our tests."], "structure": {"cell": {"a": 8.929, "b": 9.143, "c": 5.202}, "sites": [["La", "2a", 0, 0, 0], ["Mn", "4c", 0.2357, 0, 0.4931], ["Mn", "8e", 0.2485, 0.2547, 0.7626], ["Al", "4c", 0.3476, 0, 0.971], ["Al", "4d", 0, 0.2076, 0.5121], ["Al", "4d", 0, 0.3542, 0.031]], "relaxed_in": "r²SCAN", "starting_structure": "a guess, made by putting other elements into a known structure and scaling its cell"}, "values": {"mean_charges_e": {"La": 1.29, "Mn": -0.43, "Al": 0.22}, "charges_of_unlike_sites_e": {"Mn1": -0.29, "Mn2": -0.51, "Al1": 0.23, "Al2": 0.15, "Al3": 0.28}, "mean_basin_volumes_Å3": {"La": 21.2, "Mn": 16.5, "Al": 15.3}}, "ground_state": {"method": "r²SCAN", "program": "our DFT code", "energy_above_hull_meV_per_atom": 53, "magnetic_order": "antiferromagnetic"}, "notes_on_the_results": {"notes": ["The remaining notes are on the crystal's structure and ground state.", "The crystal's relaxation began in space group Immm with 13 atoms in the primitive cell, and didn't keep that symmetry."]}, "run_times": {"this_property": ["Our DFT code, r²SCAN single point with Bader charges (26 atoms, 224 k-points, spin-polarised): 2.9 min on 16 vCPUs (AMD EPYC)."]}}